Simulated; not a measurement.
{"material": "P6₃mc CdS(10-10) on I4/mmm SnF₄(001)", "family": "junctions of semiconductors and insulators", "design": {"substrate": "SnF4", "film": "CdS", "fit": 1}, "method": "One abrupt interface between two stoichiometric slabs in vacuum, at 0 K, with the film strained to the substrate. Indices are on the axes of each space group's standard setting. Each crystal was relaxed beforehand in r²SCAN+rVV10 in VASP. The learned potential PET-MAD ranked its faces and endings, and with D3 chose the arrangement, and but for magnetic metals and some other magnets set the film's thinning and inner displacements and each slab's far face, which DFT holds as they are. r²SCAN+rVV10 in our DFT code (PAW, 480 eV, dipole correction) relaxed up to 6 Å on each side of the interface, and the same atoms of each slab alone, for up to three pairs of endings. The values are those of the pair with the highest work of separation less the cost of its two cuts, which is the potential's less what the bare slabs gain in DFT. Band edges are those of the unstrained bulk crystals in HSE06, plus any spin–orbit shift from r²SCAN in VASP, lined up by the atoms' potentials in each slab's middle, and followed to the interface along any field there.", "check_against_measurements": {"summary": "The valence offsets were compared with published measurements on 103 pairs, whatever face was measured, and the conduction offsets on 40, many of them derived from measured gaps. They were 0.91 and 0.93 eV off (root mean square). Half of the valence offsets were within 0.38 eV, but 19 missed by over 1 eV, and the worst by 3.9 eV. Sorted afterwards, those with a face that is said to be made neutral by a partly filled plane, or with a warning of a field, did no better than predicting no change, and those with a gap of over 6 eV were about 1.2 eV off. The work and the dipole are unchecked. About a fifth of the library was added after this comparison: most of its magnets, ordered alloys and semimetals, every crystal of over 24 atoms, and those with Pr, Nd or a noble gas.", "properties": {"valence offset": {"bar": "missed, with a mean error in a change of 0.92 eV, against a bar of 0.35 and 1.76 for predicting no change", "least_change_taken_as_resolved": "0.95 eV"}, "conduction offset": {"bar": "missed, with a mean error in a change of 0.70 eV, against a bar of 0.35 and 1.42 for predicting no change", "least_change_taken_as_resolved": "0.95 eV"}}}, "known_limit": "Our DFT code often warns that a k-mesh, which is shifted off Γ, lacks the crystal's symmetry. For 107 bulk crystals with that warning, the HSE06 gaps were within 0.1 eV of VASP's. Its effect on the slabs is untested.", "warnings": ["Nothing tests how far the two crystals would react in time, or whether this interface could be grown. Other faces, endings or oxygen contents can give very different values."], "caution": "Some of these results are doubtful; see the notes after them.", "substrate": {"formula": "SnF4", "space_group": "I4/mmm", "lattice_lengths_A": [4.065, 4.065, 7.606], "face": "(001)", "cells_in_the_ending": 1, "outer_planes_before_relaxing": "F, SnF₂ at 1.9 Å", "on_the_relaxed_bare_face": "each element's outermost atom lies at a depth of 0.0 Å for F and 1.9 Å for Sn", "hse06_gap_eV": 5.54, "r2scan_rvv10_gap_without_spin_orbit_coupling_eV": 4.07, "spin_orbit_coupling_included": true, "bare_ionisation_energy_eV": 12.5, "bare_electron_affinity_eV": 6.96}, "film": {"formula": "CdS", "space_group": "P6_3mc", "lattice_lengths_A": [4.149, 4.149, 6.761], "face": "(10-10)", "cells_in_the_ending": 1, "outer_planes_before_relaxing": "CdS, CdS at 1.2 Å", "on_the_relaxed_bare_face": "each element's outermost atom lies at a depth of 0.0 Å for S and 0.8 Å for Cd", "note": "The lattice lengths are the unstrained crystal's, and the bare levels the strained film's.", "hse06_gap_eV": 2.19, "r2scan_rvv10_gap_without_spin_orbit_coupling_eV": 1.59, "spin_orbit_coupling_included": true, "bare_ionisation_energy_eV": 6.75, "bare_electron_affinity_eV": 4.56}, "fit": "3 cells of CdS(10-10) on 5 of SnF₄(001), with [1-210] along [100], in 82.6 Å² and 197 atoms; the film is strained by +0.2% and −2.0% in the plane and +1.3% along its normal", "values": {"valence_offset_eV": 5.0, "conduction_offset_eV": 1.65, "work_of_separation_J_per_m2": 0.24, "shortest_distance_across_A": 2.99, "interface_dipole_eV": -0.74, "alignment": "staggered (type II), with the lower conduction edge in SnF₄ and the higher valence edge in CdS"}, "standard_errors": {"valence_offset_eV": 0.2, "conduction_offset_eV": 0.2, "interface_dipole_eV": 0.2}, "definitions": {"valence_offset_eV": "The film's valence edge less the substrate's.", "conduction_offset_eV": "The film's conduction edge less the substrate's.", "work_of_separation_J_per_m2": "The energy to part the interface into two relaxed slabs, with the film still strained.", "shortest_distance_across_A": "The shortest distance between an atom of the substrate and one of the film.", "interface_dipole_eV": "How far joining raises the film's levels against the substrate's, from where a common vacuum level puts them.", "standard_errors": "Rough allowances for tied endings, a field in a slab, charge in r²SCAN's bands or a semimetal's gap on the k-mesh. They aren't statistical, and leave out the method's own error."}, "search": ["the learned potential PET-MAD, with D3's dispersion, relaxed 32 placings, and has a work of separation of 0.36 J/m² for this one", "SnF₄ ends, before relaxing and in one cell of its face, in F, SnF₂ at 1.9 Å", "CdS ends, before relaxing and in one cell of its face, in CdS, CdS at 1.2 Å"], "other_endings": [], "bonding": "shortest distance across 2.99 Å (S–F, the film's atom first); contacts within 1.17 times their covalent radii and 0.7 Å of both atoms' shortest: none", "structure": {"cell_A": [[4.065, 0.0, 0.0], [0.0, 20.323, 0.0], [0.0, 0.0, 53.76]], "symbols": "F Sn F F F F Sn F F F F Sn F F F F Sn F F F F Sn F F F F Sn F F F F Sn F F F F Sn F F F F Sn F F F F Sn F F F F Sn F F F F Sn F F F F Sn F F F F Sn F F F F Sn F F F F Sn F F F F Sn F F F F Sn F F F F Sn F F F F Sn F F F F Sn F F F F Sn F F F F Sn F F F F Sn F F F F Sn F F F Cd S Cd S Cd S Cd S Cd S Cd S Cd S Cd S Cd S Cd S Cd S Cd S Cd S Cd S Cd S Cd S Cd S Cd S Cd S Cd S Cd S Cd S Cd S Cd S Cd S Cd S Cd S Cd S Cd S Cd S Cd S Cd S Cd S Cd S Cd S Cd S", "substrate_atoms": 125, "positions_from_the_learned_potential_A": [[4.05, 0.0, 6.58], [4.06, 20.32, 8.46], [4.06, 2.03, 8.45], [2.03, 20.32, 8.45], [4.06, 4.07, 10.35], [2.03, 2.03, 10.48], [2.03, 2.03, 12.38], [2.03, 0.0, 12.38], [0.0, 2.03, 12.38], [2.03, 2.03, 14.28], [0.0, 0.0, 14.28], [0.0, 0.0, 16.18], [0.0, 2.03, 16.18], [2.03, 0.0, 16.18], [4.06, 4.06, 18.08], [2.03, 2.03, 18.08], [2.03, 2.03, 19.98], [2.03, 0.0, 19.98], [0.0, 2.03, 19.98], [2.03, 2.03, 21.89], [0.0, 0.15, 21.96], [0.01, 0.02, 23.84], [0.01, 2.04, 24.15], [2.04, 0.05, 23.98], [0.01, 4.38, 25.73], [4.05, 4.07, 6.58], [4.06, 4.06, 8.46], [4.06, 6.09, 8.45], [2.03, 4.06, 8.45], [4.06, 8.13, 10.35], [2.03, 6.1, 10.48], [2.03, 6.1, 12.38], [2.03, 4.06, 12.38], [0.0, 6.1, 12.38], [2.03, 6.1, 14.28], [0.0, 4.06, 14.28], [0.0, 4.06, 16.18], [0.0, 6.1, 16.18], [2.03, 4.06, 16.18], [4.06, 8.13, 18.08], [2.03, 6.1, 18.08], [2.03, 6.1, 19.98], [2.03, 4.06, 19.98], [0.0, 6.1, 19.98], [2.03, 6.11, 21.89], [0.0, 3.93, 21.98], [0.01, 4.06, 23.85], [0.0, 6.08, 23.64], [2.04, 4.02, 23.95], [0.01, 7.73, 25.65], [4.05, 8.13, 6.58], [4.06, 8.13, 8.46], [4.06, 10.16, 8.45], [2.03, 8.13, 8.45], [4.06, 12.2, 10.35], [2.03, 10.16, 10.48], [2.03, 10.16, 12.38], [2.03, 8.13, 12.38], [0.0, 10.16, 12.38], [2.03, 10.16, 14.28], [0.0, 8.13, 14.28], [0.0, 8.13, 16.18], [0.0, 10.16, 16.18], [2.03, 8.13, 16.18], [4.06, 12.19, 18.08], [2.03, 10.16, 18.08], [2.03, 10.16, 19.98], [2.03, 8.13, 19.98], [0.0, 10.16, 19.98], [2.03, 10.19, 21.89], [0.0, 8.25, 21.92], [0.01, 8.11, 23.8], [0.01, 10.14, 24.12], [2.04, 8.17, 23.9], [0.01, 12.27, 25.84], [4.05, 12.19, 6.58], [4.06, 12.19, 8.46], [4.06, 14.22, 8.45], [2.03, 12.19, 8.45], [4.06, 16.26, 10.35], [2.03, 14.23, 10.48], [2.03, 14.23, 12.38], [2.03, 12.19, 12.38], [0.0, 14.23, 12.38], [2.03, 14.23, 14.28], [0.0, 12.19, 14.28], [0.0, 12.19, 16.18], [0.0, 14.23, 16.18], [2.03, 12.19, 16.18], [4.06, 16.26, 18.08], [2.03, 14.23, 18.08], [2.03, 14.23, 19.98], [2.03, 12.19, 19.98], [0.0, 14.23, 19.98], [2.03, 14.19, 21.89], [0.0, 12.17, 22.05], [0.01, 12.2, 23.93], [0.01, 14.25, 24.01], [2.04, 12.17, 24.06], [4.06, 16.62, 25.6], [4.05, 16.26, 6.58], [4.06, 16.26, 8.46], [4.06, 18.29, 8.45], [2.03, 16.26, 8.45], [4.06, 0.0, 10.35], [2.03, 18.29, 10.48], [2.03, 18.29, 12.38], [2.03, 16.26, 12.38], [0.0, 18.29, 12.38], [2.03, 18.29, 14.28], [0.0, 16.26, 14.28], [0.0, 16.26, 16.18], [0.0, 18.29, 16.18], [2.03, 16.26, 16.18], [4.06, 20.32, 18.08], [2.03, 18.29, 18.08], [2.03, 18.29, 19.98], [2.03, 16.26, 19.98], [0.0, 18.29, 19.98], [2.03, 18.3, 21.89], [4.06, 16.19, 21.87], [0.0, 16.29, 23.74], [0.0, 18.34, 23.65], [2.04, 16.22, 23.83], [0.01, 20.07, 25.73], [2.03, 16.84, 46.39], [2.03, 12.33, 47.18], [4.06, 13.0, 45.88], [4.06, 15.58, 45.71], [4.06, 16.41, 43.3], [4.06, 12.17, 43.42], [2.03, 12.94, 42.13], [2.03, 15.5, 42.13], [2.02, 16.33, 39.74], [2.02, 12.11, 39.74], [4.06, 12.94, 38.49], [4.06, 15.5, 38.49], [4.06, 16.33, 36.1], [4.06, 12.11, 36.1], [2.03, 12.94, 34.84], [2.03, 15.5, 34.85], [2.02, 16.33, 32.46], [2.02, 12.11, 32.46], [4.06, 13.07, 31.32], [4.06, 15.57, 31.2], [4.06, 16.3, 28.67], [4.06, 12.09, 29.01], [2.03, 13.2, 28.13], [2.03, 15.51, 27.51], [2.03, 10.06, 46.39], [2.03, 5.56, 47.18], [4.06, 6.22, 45.88], [4.06, 8.8, 45.71], [4.06, 9.63, 43.3], [4.06, 5.39, 43.42], [2.03, 6.17, 42.13], [2.03, 8.72, 42.13], [2.02, 9.56, 39.74], [2.02, 5.34, 39.74], [4.06, 6.17, 38.49], [4.06, 8.72, 38.49], [4.06, 9.56, 36.1], [4.06, 5.34, 36.1], [2.03, 6.17, 34.84], [2.03, 8.72, 34.85], [2.02, 9.56, 32.46], [2.02, 5.34, 32.46], [4.06, 6.17, 31.21], [4.06, 8.7, 31.26], [0.0, 9.55, 28.83], [4.06, 5.41, 28.8], [2.03, 6.65, 27.99], [2.03, 9.02, 27.53], [2.03, 3.29, 46.39], [2.03, 19.1, 47.18], [4.06, 19.77, 45.88], [4.06, 2.03, 45.71], [4.06, 2.86, 43.3], [4.06, 18.94, 43.42], [2.03, 19.72, 42.13], [2.03, 1.95, 42.13], [2.02, 2.78, 39.74], [2.02, 18.88, 39.74], [4.06, 19.72, 38.49], [4.06, 1.95, 38.49], [4.06, 2.78, 36.1], [4.06, 18.88, 36.1], [2.03, 19.72, 34.84], [2.03, 1.95, 34.85], [2.02, 2.78, 32.46], [2.02, 18.88, 32.46], [4.06, 19.79, 31.22], [4.06, 2.01, 31.14], [4.06, 2.82, 28.61], [4.06, 18.89, 28.85], [2.03, 20.09, 27.98], [2.03, 2.1, 27.37]], "relaxed_positions_A": [[4.05, 0.0, 6.58], [4.06, 20.32, 8.46], [4.06, 2.03, 8.45], [2.03, 20.32, 8.45], [4.06, 4.07, 10.35], [2.03, 2.03, 10.48], [2.03, 2.03, 12.38], [2.03, 0.0, 12.38], [0.0, 2.03, 12.38], [2.03, 2.03, 14.28], [0.0, 0.0, 14.28], [0.0, 0.0, 16.18], [0.0, 2.03, 16.18], [2.03, 0.0, 16.18], [4.06, 4.06, 18.08], [2.03, 2.03, 18.08], [2.03, 2.03, 19.98], [2.03, 0.0, 19.98], [0.0, 2.03, 19.98], [2.04, 2.04, 21.88], [0.01, 0.15, 21.96], [0.0, 0.02, 23.84], [-0.0, 2.04, 24.09], [2.04, 0.05, 23.92], [0.0, 4.39, 25.69], [4.05, 4.07, 6.58], [4.06, 4.06, 8.46], [4.06, 6.09, 8.45], [2.03, 4.06, 8.45], [4.06, 8.13, 10.35], [2.03, 6.1, 10.48], [2.03, 6.1, 12.38], [2.03, 4.06, 12.38], [0.0, 6.1, 12.38], [2.03, 6.1, 14.28], [0.0, 4.06, 14.28], [0.0, 4.06, 16.18], [0.0, 6.1, 16.18], [2.03, 4.06, 16.18], [4.06, 8.13, 18.08], [2.03, 6.1, 18.08], [2.03, 6.1, 19.98], [2.03, 4.06, 19.98], [0.0, 6.1, 19.98], [2.03, 6.1, 21.87], [0.0, 3.93, 21.95], [0.0, 4.07, 23.84], [0.0, 6.09, 23.58], [2.03, 4.04, 23.88], [-0.0, 7.67, 25.65], [4.05, 8.13, 6.58], [4.06, 8.13, 8.46], [4.06, 10.16, 8.45], [2.03, 8.13, 8.45], [4.06, 12.2, 10.35], [2.03, 10.16, 10.48], [2.03, 10.16, 12.38], [2.03, 8.13, 12.38], [0.0, 10.16, 12.38], [2.03, 10.16, 14.28], [0.0, 8.13, 14.28], [0.0, 8.13, 16.18], [0.0, 10.16, 16.18], [2.03, 8.13, 16.18], [4.06, 12.19, 18.08], [2.03, 10.16, 18.08], [2.03, 10.16, 19.98], [2.03, 8.13, 19.98], [0.0, 10.16, 19.98], [2.04, 10.2, 21.88], [0.0, 8.25, 21.94], [0.0, 8.11, 23.82], [0.0, 10.15, 24.07], [2.03, 8.17, 23.86], [0.01, 12.28, 25.83], [4.05, 12.19, 6.58], [4.06, 12.19, 8.46], [4.06, 14.22, 8.45], [2.03, 12.19, 8.45], [4.06, 16.26, 10.35], [2.03, 14.23, 10.48], [2.03, 14.23, 12.38], [2.03, 12.19, 12.38], [0.0, 14.23, 12.38], [2.03, 14.23, 14.28], [0.0, 12.19, 14.28], [0.0, 12.19, 16.18], [0.0, 14.23, 16.18], [2.03, 12.19, 16.18], [4.06, 16.26, 18.08], [2.03, 14.23, 18.08], [2.03, 14.23, 19.98], [2.03, 12.19, 19.98], [0.0, 14.23, 19.98], [2.03, 14.19, 21.88], [0.01, 12.17, 22.06], [0.0, 12.21, 23.94], [0.0, 14.26, 23.99], [2.04, 12.19, 24.0], [4.06, 16.7, 25.6], [4.05, 16.26, 6.58], [4.06, 16.26, 8.46], [4.06, 18.29, 8.45], [2.03, 16.26, 8.45], [4.06, 0.0, 10.35], [2.03, 18.29, 10.48], [2.03, 18.29, 12.38], [2.03, 16.26, 12.38], [0.0, 18.29, 12.38], [2.03, 18.29, 14.28], [0.0, 16.26, 14.28], [0.0, 16.26, 16.18], [0.0, 18.29, 16.18], [2.03, 16.26, 16.18], [4.06, 20.32, 18.08], [2.03, 18.29, 18.08], [2.03, 18.29, 19.98], [2.03, 16.26, 19.98], [0.0, 18.29, 19.98], [2.03, 18.3, 21.87], [4.06, 16.18, 21.88], [-0.0, 16.3, 23.77], [0.0, 18.34, 23.59], [2.03, 16.23, 23.79], [0.01, 20.06, 25.72], [2.03, 16.82, 46.35], [2.03, 12.32, 47.14], [4.06, 12.98, 45.84], [4.06, 15.56, 45.67], [4.06, 16.39, 43.26], [4.06, 12.15, 43.38], [2.03, 12.93, 42.09], [2.03, 15.48, 42.09], [2.03, 16.32, 39.7], [2.03, 12.1, 39.7], [4.06, 12.93, 38.45], [4.06, 15.48, 38.45], [4.06, 16.32, 36.06], [4.06, 12.1, 36.06], [2.03, 12.93, 34.81], [2.03, 15.48, 34.81], [2.03, 16.32, 32.42], [2.03, 12.1, 32.42], [4.06, 13.05, 31.31], [4.06, 15.56, 31.14], [4.06, 16.29, 28.64], [4.06, 12.08, 28.98], [2.03, 13.18, 28.12], [2.03, 15.48, 27.43], [2.03, 10.05, 46.35], [2.03, 5.54, 47.14], [4.06, 6.21, 45.84], [4.06, 8.79, 45.67], [4.06, 9.62, 43.26], [4.06, 5.38, 43.38], [2.03, 6.15, 42.09], [2.03, 8.71, 42.09], [2.03, 9.54, 39.7], [2.03, 5.32, 39.7], [4.06, 6.15, 38.45], [4.06, 8.71, 38.45], [4.06, 9.54, 36.06], [4.06, 5.32, 36.06], [2.03, 6.15, 34.81], [2.03, 8.71, 34.81], [2.03, 9.54, 32.42], [2.03, 5.32, 32.42], [4.06, 6.16, 31.2], [4.06, 8.7, 31.19], [-0.0, 9.54, 28.78], [4.06, 5.4, 28.77], [2.03, 6.64, 27.99], [2.03, 9.01, 27.44], [2.03, 3.27, 46.35], [2.03, 19.09, 47.14], [4.06, 19.76, 45.84], [4.06, 2.02, 45.67], [4.06, 2.84, 43.26], [4.06, 18.93, 43.38], [2.03, 19.7, 42.09], [2.03, 1.93, 42.09], [2.03, 2.77, 39.7], [2.03, 18.87, 39.7], [4.06, 19.7, 38.45], [4.06, 1.93, 38.45], [4.06, 2.77, 36.06], [4.06, 18.87, 36.06], [2.03, 19.7, 34.81], [2.03, 1.93, 34.81], [2.03, 2.77, 32.42], [2.03, 18.87, 32.42], [4.06, 19.77, 31.21], [4.06, 1.99, 31.08], [4.06, 2.81, 28.59], [4.06, 18.87, 28.81], [2.03, 20.08, 27.98], [2.03, 2.09, 27.3]], "largest_force_eV_per_A": 0.049}, "notes_on_the_results": {"warnings": ["In r²SCAN's narrower gaps the two crystals' bands overlap, so charge that passes between them may make the offsets too small."]}, "run_times": ["structure search with the learned potential PET-MAD and D3 (197 atoms): 928 s on 16 vCPUs (AMD EPYC).", "r²SCAN+rVV10 potentials and edges of a bulk crystal in our DFT code, 2 runs (4 to 5 atoms): 5 s each on 16 vCPUs (AMD EPYC, Intel Xeon).", "HSE06 band edges of a bulk crystal in our DFT code, 2 runs (4 to 5 atoms): 6 to 23 s each on 16 vCPUs (AMD EPYC, Intel Xeon).", "r²SCAN+rVV10 relaxation of a slab in our DFT code, 3 runs (72 to 197 atoms): 165 to 908 s each on 16 vCPUs (AMD EPYC, Intel Xeon).", "r²SCAN+rVV10 single point of a slab in our DFT code (197 atoms): 203 s on 60 vCPUs (AMD EPYC).", "r²SCAN+rVV10 single point of a slab in our DFT code, 2 runs (72 to 125 atoms): 71 to 116 s each on 16 vCPUs (AMD EPYC, Intel Xeon)."]}